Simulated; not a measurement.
{"material": "I4/mcm Cr₅B₃(001) on Cmc2₁ SrBi₂Ta₂O₉(100)", "family": "metals on semiconductors and insulators", "design": {"substrate": "SrBi2Ta2O9", "film": "Cr5B3", "fit": 1}, "method": "One abrupt interface between two stoichiometric slabs in vacuum, at 0 K, with the film strained to the substrate. Indices are on the axes of each space group's standard setting. Each crystal was relaxed beforehand in r²SCAN+rVV10 in VASP. The learned potential PET-MAD ranked its faces and endings, and with D3 chose the arrangement, and but for magnetic metals and some other magnets set the film's thinning and inner displacements and each slab's far face, which DFT holds as they are. r²SCAN+rVV10 in our DFT code (PAW, 480 eV, dipole correction) relaxed up to 6 Å on each side of the interface, and the same atoms of each slab alone, for up to three pairs of endings. The values are those of the pair with the highest work of separation less the cost of its two cuts, which is the potential's less what the bare slabs gain in DFT. Band edges are those of the unstrained bulk crystals in HSE06, plus any spin–orbit shift from r²SCAN in VASP, lined up by the atoms' potentials in each slab's middle, and followed to the interface along any field there.", "check_against_measurements": {"summary": "The barriers were compared with published measurements on 249 pairs, whatever face was measured and with a pair's two barriers related by its measured gap, and were 0.45 eV off for electrons and 0.53 for holes (root mean square), with the largest misses on wide gaps. Their differences between two substrates under one metal beat predicting none, though for electrons only narrowly without the gaps of over 5 eV, but those between two metals on one substrate didn't: they were 0.44 eV off against 0.38, though 70% of those measured at 0.2 eV or more had the right sign. The works were compared with those of 62 pairs, mostly from liquid drops on ceramics or glass and then raised by 28% (the median by which the solid metals' calculated surface energies exceed their liquids' measured surface tensions), and were 0.76 J/m² too high on average, most of all on nitrides, SiC and diamond, and their differences were worse than predicting none (1.04 against 0.54 J/m²). The dipole is unchecked. Where two metals' barriers were calculated to differ by 0.65 eV or more, the measured difference was typically a third of that, so a ranking of metals is the calculation's, and may not hold in real contacts. The 25 electron barriers that were calculated at 0.6 eV or less, with 1.5 eV or more for holes, were 0.5 eV too low on average. About a fifth of the library was added after this comparison: most of its magnets, ordered alloys and semimetals, every crystal of over 24 atoms, and those with Pr, Nd or a noble gas. Eleven electron barriers with those metals, seven of them Cr's, were then 0.77 eV off, or 0.43 without Cr on BN, which was 2.2 eV too low. Three more were stopped unfinished.", "properties": {"electron barrier": {"bar": "missed, with an error in a change of substrate of 0.63 eV, against a bar of 0.40 and 1.31 for predicting no change", "least_change_taken_as_resolved": "0.65 eV"}, "hole barrier": {"bar": "missed, with an error in a change of substrate of 0.80 eV, against a bar of 0.40 and 1.71 for predicting no change", "least_change_taken_as_resolved": "0.8 eV"}}, "failed": {"a barrier's change between two metals on one substrate": "an error of 0.44 eV, against a bar of 0.40 and 0.38 for predicting no change", "work of separation": "an error in a change of 1.04 J/m², against a bar of 0.45 and 0.54 for predicting no change"}}, "known_limit": "Against measurements of liquid metals on crystals with a gap, this method's works of separation did worse than predicting no change. They are those of ideal, clean faces, and can be many times the measured ones, above all on diamond, SiC and nitrides. Our DFT code often warns that a k-mesh, which is shifted off Γ, lacks the crystal's symmetry. For 107 bulk crystals with that warning, the HSE06 gaps were within 0.1 eV of VASP's. Its effect on the slabs is untested.", "warnings": ["Only those faces of SrBi₂Ta₂O₉ that have small cells were tried, so it may have one of lower energy.", "Nothing tests how far the two crystals would react in time, or whether this interface could be grown. Other faces, endings or oxygen contents can give very different values."], "caution": "Some of these results are doubtful; see the notes after them.", "substrate": {"formula": "SrBi2Ta2O9", "space_group": "Cmc2_1", "lattice_lengths_A": [24.755, 5.533, 5.518], "face": "(100)", "cells_in_the_ending": 1, "outer_planes_before_relaxing": "O₂, Bi₂ at 1.3 Å, O₂ at 2.3 Å (the cut goes through a plane of O₄, and leaves it partly filled, with O₂)", "on_the_relaxed_bare_face": "each element's outermost atom lies at a depth of 0.0 Å for O, 0.3 Å for Bi, 4.2 Å for Ta and 6.3 Å for Sr", "hse06_gap_eV": 3.74, "r2scan_rvv10_gap_without_spin_orbit_coupling_eV": 2.9, "spin_orbit_coupling_included": true, "bare_ionisation_energy_eV": 5.76, "bare_electron_affinity_eV": 2.03}, "film": {"formula": "Cr5B3", "space_group": "I4/mcm", "lattice_lengths_A": [5.404, 5.404, 9.836], "face": "(001)", "cells_in_the_ending": 1, "outer_planes_before_relaxing": "Cr₄, Cr₂B₄ at 1.4 Å, Cr₄ at 2.9 Å", "on_the_relaxed_bare_face": "each element's outermost atom lies at a depth of 0.0 Å for Cr and 1.3 Å for B", "note": "The lattice lengths are the unstrained crystal's, and the bare levels the strained film's.", "bare_work_function_eV": 4.33}, "fit": "1 cell of Cr₅B₃(001) on 1 of SrBi₂Ta₂O₉(100), with [010] along [001], in 30.5 Å² and 104 atoms; the film is strained by +2.4% and +2.1% in the plane and −1.1% along its normal", "values": {"electron_barrier_eV": 1.39, "hole_barrier_eV": 2.34, "work_of_separation_J_per_m2": 3.61, "shortest_distance_across_A": 1.92, "interface_dipole_eV": 0.91}, "standard_errors": {}, "definitions": {"electron_barrier_eV": "The substrate's conduction edge less the Fermi level.", "hole_barrier_eV": "The Fermi level less the substrate's valence edge.", "work_of_separation_J_per_m2": "The energy to part the interface into two relaxed slabs, with the film still strained.", "shortest_distance_across_A": "The shortest distance between an atom of the substrate and one of the film.", "interface_dipole_eV": "How far joining raises the film's levels against the substrate's, from where a common vacuum level puts them."}, "search": ["the learned potential PET-MAD, with D3's dispersion, relaxed 30 placings of 3 pairs of endings, and has a work of separation of 3.83 J/m² for this one", "SrBi₂Ta₂O₉ ends, before relaxing and in one cell of its face, in O₂, Bi₂ at 1.3 Å, O₂ at 2.3 Å (the cut goes through a plane of O₄, and leaves it partly filled, with O₂)", "Cr₅B₃ ends, before relaxing and in one cell of its face, in Cr₄, Cr₂B₄ at 1.4 Å, Cr₄ at 2.9 Å"], "other_endings": ["in the same DFT with Cr₅B₃ ending in B₂, Cr₄ at 1.0 Å, Cr₂B₄ at 2.5 Å, which ranks 0.59 J/m² behind: electron barrier 1.04 eV, hole barrier 2.69 eV, dipole +2.32 eV and work of separation 3.02 J/m², with a bare work function of 5.39 eV for Cr₅B₃ and B–O nearest across (its joined cell's furthest atom, of Bi, moved 0.74 Å; less sure, for a rearranged bare slab and the start of a reaction or of mixing)", "in the same DFT with Cr₅B₃ ending in B, Cr₄ at 1.0 Å, Cr₂B₄ at 2.5 Å (the cut goes through a plane of B₂, and leaves it partly filled, with B), which ranks 0.59 J/m² behind: electron barrier 1.37 eV, hole barrier 2.36 eV, dipole +1.48 eV and work of separation 3.02 J/m², with a bare work function of 4.88 eV for Cr₅B₃ and B–O nearest across (its joined cell's furthest atom, of Bi, moved 0.90 Å; less sure, for a rearranged bare slab and the start of a reaction or of mixing)"], "bonding": "shortest distance across 1.92 Å (Cr–O, the film's atom first); contacts within 1.17 times their covalent radii and 0.7 Å of both atoms' shortest: Cr–O 19.7 per nm² at 1.92–2.00 Å", "structure": {"cell_A": [[5.518, 0.0, 0.0], [0.0, 5.533, 0.0], [0.0, 0.0, 53.76]], "symbols": "O O Bi Bi O O Ta Ta O O O O Sr Sr O O O O O O Ta Ta O O Bi Bi O O O O Bi Bi O O Ta Ta O O O O Sr Sr O O O O Ta Ta O O O O Bi Bi O O B B Cr Cr Cr Cr Cr Cr B B B B Cr Cr Cr Cr B B Cr Cr Cr Cr Cr Cr B B B B Cr Cr Cr Cr B B Cr Cr Cr Cr Cr Cr B B B B Cr Cr Cr Cr", "substrate_atoms": 56, "positions_from_the_learned_potential_A": [[1.39, 0.34, 7.22], [4.15, 5.21, 7.22], [5.3, 0.95, 8.33], [2.54, 4.6, 8.32], [2.87, 0.78, 9.63], [0.11, 4.76, 9.63], [2.83, 1.35, 11.43], [0.07, 4.18, 11.43], [4.29, 2.71, 11.37], [1.53, 2.82, 11.38], [1.44, 0.04, 11.89], [4.2, 5.49, 11.89], [2.79, 4.14, 13.51], [0.03, 1.39, 13.51], [0.13, 3.92, 13.51], [2.89, 1.61, 13.51], [4.17, 5.45, 15.22], [1.41, 0.08, 15.22], [1.6, 2.88, 15.61], [4.36, 2.65, 15.61], [0.07, 4.16, 15.61], [2.83, 1.37, 15.61], [0.15, 4.5, 17.46], [2.91, 1.03, 17.46], [2.55, 4.32, 18.45], [5.3, 1.22, 18.45], [1.3, 2.82, 19.67], [4.06, 2.71, 19.67], [4.06, 5.48, 19.73], [1.3, 0.05, 19.73], [5.3, 3.98, 20.94], [2.55, 1.55, 20.94], [2.91, 3.8, 21.94], [0.15, 1.73, 21.94], [2.83, 4.14, 23.79], [0.07, 1.39, 23.79], [4.36, 5.42, 23.79], [1.6, 0.12, 23.79], [1.41, 2.85, 24.17], [4.17, 2.68, 24.17], [2.79, 1.37, 25.89], [0.03, 4.16, 25.89], [0.13, 1.16, 25.89], [2.89, 4.38, 25.89], [4.23, 2.77, 27.73], [1.47, 2.76, 27.73], [0.08, 1.36, 27.99], [2.84, 4.17, 27.99], [1.45, 5.51, 27.78], [4.21, 0.02, 27.78], [0.08, 1.12, 29.87], [2.85, 4.42, 29.86], [3.11, 0.8, 31.01], [0.34, 4.73, 31.03], [3.63, 3.37, 32.24], [0.88, 2.17, 32.24], [0.29, 4.16, 46.54], [3.05, 1.39, 46.54], [1.3, 0.38, 45.94], [4.06, 5.17, 45.94], [4.8, 2.4, 45.94], [2.04, 3.15, 45.94], [3.05, 1.39, 44.4], [0.29, 4.16, 44.4], [3.68, 3.52, 44.57], [2.42, 4.79, 44.56], [0.92, 2.02, 44.56], [5.18, 0.76, 44.56], [4.86, 2.34, 43.08], [2.1, 3.21, 43.08], [1.24, 0.44, 43.09], [4.0, 5.11, 43.08], [3.05, 1.39, 42.07], [0.29, 4.16, 42.07], [4.0, 3.21, 41.06], [1.24, 2.34, 41.06], [2.1, 5.11, 41.06], [4.86, 0.44, 41.06], [0.29, 4.16, 39.64], [3.05, 1.39, 39.64], [0.94, 0.74, 39.64], [5.16, 2.04, 39.64], [3.7, 4.81, 39.64], [2.4, 3.51, 39.64], [2.1, 5.11, 38.21], [4.86, 0.44, 38.21], [4.0, 3.21, 38.21], [1.24, 2.34, 38.21], [0.29, 4.16, 37.21], [3.05, 1.39, 37.21], [1.24, 0.42, 36.19], [4.0, 5.13, 36.19], [4.86, 2.32, 36.21], [2.1, 3.22, 36.22], [3.06, 1.39, 34.78], [0.3, 4.16, 34.77], [3.7, 3.52, 34.86], [2.41, 4.8, 34.69], [0.94, 2.03, 34.86], [5.17, 0.74, 34.69], [4.89, 2.44, 33.38], [2.13, 3.11, 33.39], [1.27, 0.59, 33.31], [4.02, 4.96, 33.31]], "relaxed_positions_A": [[1.39, 0.34, 7.22], [4.15, 5.21, 7.22], [5.3, 0.95, 8.33], [2.54, 4.6, 8.32], [2.87, 0.78, 9.63], [0.11, 4.76, 9.63], [2.83, 1.35, 11.43], [0.07, 4.18, 11.43], [4.29, 2.71, 11.37], [1.53, 2.82, 11.38], [1.44, 0.04, 11.89], [4.2, 5.49, 11.89], [2.79, 4.14, 13.51], [0.03, 1.39, 13.51], [0.13, 3.92, 13.51], [2.89, 1.61, 13.51], [4.17, 5.45, 15.22], [1.41, 0.08, 15.22], [1.6, 2.88, 15.61], [4.36, 2.65, 15.61], [0.07, 4.16, 15.61], [2.83, 1.37, 15.61], [0.15, 4.5, 17.46], [2.91, 1.03, 17.46], [2.55, 4.32, 18.45], [5.3, 1.22, 18.45], [1.3, 2.82, 19.67], [4.06, 2.71, 19.67], [4.06, 5.48, 19.73], [1.3, 0.05, 19.73], [5.3, 3.98, 20.94], [2.55, 1.55, 20.94], [2.91, 3.8, 21.94], [0.15, 1.73, 21.94], [2.83, 4.14, 23.79], [0.07, 1.39, 23.79], [4.36, 5.42, 23.79], [1.6, 0.12, 23.79], [1.41, 2.85, 24.17], [4.17, 2.68, 24.17], [2.79, 1.37, 25.89], [0.03, 4.16, 25.89], [0.13, 1.16, 25.89], [2.89, 4.38, 25.89], [4.26, 2.8, 27.75], [1.5, 2.73, 27.75], [0.08, 1.36, 27.98], [2.84, 4.18, 27.98], [1.4, 5.47, 27.77], [4.16, 0.06, 27.77], [0.06, 1.06, 29.86], [2.82, 4.48, 29.86], [3.16, 0.86, 31.01], [0.4, 4.68, 31.01], [3.69, 3.32, 32.21], [0.93, 2.22, 32.21], [0.35, 4.15, 46.53], [3.11, 1.39, 46.53], [1.36, 0.38, 45.94], [4.11, 5.17, 45.94], [4.86, 2.4, 45.94], [2.09, 3.14, 45.94], [3.11, 1.39, 44.4], [0.35, 4.15, 44.4], [3.74, 3.52, 44.56], [2.47, 4.78, 44.56], [0.98, 2.02, 44.56], [5.23, 0.75, 44.56], [4.92, 2.34, 43.08], [2.16, 3.2, 43.08], [1.3, 0.44, 43.08], [4.05, 5.11, 43.08], [3.11, 1.39, 42.07], [0.35, 4.15, 42.07], [4.05, 3.2, 41.06], [1.29, 2.34, 41.06], [2.16, 5.1, 41.06], [4.92, 0.43, 41.06], [0.35, 4.15, 39.63], [3.11, 1.39, 39.63], [1.0, 0.74, 39.63], [5.21, 2.03, 39.63], [3.75, 4.8, 39.63], [2.46, 3.5, 39.63], [2.16, 5.1, 38.21], [4.92, 0.43, 38.21], [4.05, 3.2, 38.21], [1.29, 2.34, 38.21], [0.34, 4.16, 37.2], [3.1, 1.38, 37.2], [1.3, 0.41, 36.16], [4.06, 5.13, 36.16], [4.92, 2.32, 36.2], [2.16, 3.22, 36.2], [3.11, 1.4, 34.79], [0.35, 4.14, 34.79], [3.76, 3.52, 34.86], [2.46, 4.81, 34.65], [1.0, 2.02, 34.86], [5.22, 0.73, 34.65], [4.95, 2.47, 33.38], [2.2, 3.07, 33.38], [1.33, 0.58, 33.29], [4.09, 4.96, 33.29]], "largest_force_eV_per_A": 0.034}, "notes_on_the_results": {"warnings": ["SrBi₂Ta₂O₉'s bare levels, and so the dipole, are those of its partly filled plane, and may be far from a real surface's. So may the line-up, where the crystals hardly bond.", "The crystals have begun to react or mix, and the values include that. These atoms have lost at least half of their shortest bonds to their own crystal, and are bonded to the other: 2 O of SrBi₂Ta₂O₉ (from Bi to Cr).", "Alone, the slab of SrBi₂Ta₂O₉ has rearranged, moving an atom of Bi by 2.6 Å. Its bare levels are that slab's, and the work is measured against it."]}, "run_times": ["structure search with the learned potential PET-MAD and D3 (104 atoms): 322 s on 16 vCPUs (AMD EPYC).", "r²SCAN+rVV10 potentials and edges of a bulk crystal in our DFT code (28 atoms): 16 s on 16 vCPUs (AMD EPYC).", "HSE06 band edges of a bulk crystal in our DFT code (28 atoms): 33 s on 60 vCPUs (AMD EPYC).", "r²SCAN+rVV10 relaxation of a slab in our DFT code, 7 runs (48 to 104 atoms): 83 to 1,097 s each on 16 vCPUs (AMD EPYC, Intel Xeon).", "r²SCAN+rVV10 single point of a slab in our DFT code, 7 runs (48 to 104 atoms): 44 to 307 s each on 16 vCPUs (AMD EPYC, Intel Xeon)."]}